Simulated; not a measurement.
{"material": "I4/mmm TiH₂(112) on P-3m1 Bi₄GeTe₇(0001)", "family": "metals on semiconductors and insulators", "design": {"substrate": "Bi4GeTe7", "film": "TiH2", "fit": 1}, "method": "Our DFT code. r²SCAN+rVV10 with PAW at 480 eV and a dipole correction, on two stoichiometric slabs that meet at one interface, in vacuum. A metal's slab is about 12 Å thick, and another's about 18 to 22 Å, or less in the densest crystals. The learned potential PET-MAD, with D3, thins the strained film, relaxes each slab's far face, and searches the placings of a few stored endings. It moves a magnetic metal, and some other magnets, only as a whole, and those thin as a usual metal does. For up to three pairs of endings, DFT then relaxes up to 6 Å on each side of the interface, with the rest of the film rigid, and the same atoms of each slab alone. The values are those of the pair with the highest work of separation less the cost of its two cuts, which is the potential's less what the bare slabs gain in DFT. Band edges are the unstrained bulk crystals' in HSE06, plus spin–orbit shifts from r²SCAN in VASP where an element is as heavy as Cu (in a magnet, only with Se, Br, Te or I). They are lined up by the atoms' potentials in each slab's middle, and followed to the interface along any field there. Where a metal's carriers enter r²SCAN's own bands, they are read just behind the relaxed atoms. The crystals were relaxed once beforehand in VASP's r²SCAN+rVV10, and PET-MAD ranked their faces.", "check_against_measurements": {"summary": "The barriers were compared with published measurements on 249 pairs, whatever face was measured and with a pair's two barriers related by its measured gap, and were 0.45 eV off for electrons and 0.53 for holes (root mean square), with the largest misses on wide gaps. Their differences between two substrates under one metal beat predicting none, though for electrons only narrowly without the gaps of over 5 eV, but those between two metals on one substrate didn't: they were 0.44 eV off against 0.38, though 70% of those measured at 0.2 eV or more had the right sign. The works were compared with those of 62 pairs, mostly from liquid drops on ceramics or glass and then raised by 28% (the median by which the solid metals' calculated surface energies exceed their liquids' measured surface tensions), and were 0.76 J/m² too high on average, most of all on nitrides, SiC and diamond, and their differences were worse than predicting none (1.04 against 0.54 J/m²). The dipole is unchecked. Where two metals' barriers were calculated to differ by 0.65 eV or more, the measured difference was typically a third of that, so a ranking of metals is the calculation's, and may not hold in real contacts. The 25 electron barriers that were calculated at 0.6 eV or less, with 1.5 eV or more for holes, were 0.5 eV too low on average. About a fifth of the library was added after this comparison: most of its magnets, ordered alloys and semimetals, every crystal of over 24 atoms, and those with Pr, Nd or a noble gas. Eleven electron barriers with those metals, seven of them Cr's, were then 0.77 eV off, or 0.43 without Cr on BN, which was 2.2 eV too low. Three more were stopped unfinished.", "properties": {"electron barrier": {"bar": "missed, with an error in a change of substrate of 0.63 eV, against a bar of 0.40 and 1.31 for predicting no change", "least_change_taken_as_resolved": "0.65 eV"}, "hole barrier": {"bar": "missed, with an error in a change of substrate of 0.80 eV, against a bar of 0.40 and 1.71 for predicting no change", "least_change_taken_as_resolved": "0.8 eV"}}, "failed": {"a barrier's change between two metals on one substrate": "an error of 0.44 eV, against a bar of 0.40 and 0.38 for predicting no change", "work of separation": "an error in a change of 1.04 J/m², against a bar of 0.45 and 0.54 for predicting no change"}}, "known_limit": "Against measurements of liquid metals on crystals with a gap, this method's works of separation did worse than predicting no change. They are those of ideal, clean faces, and can be many times the measured ones, above all on diamond, SiC and nitrides.", "no_result": "The band edges of bulk Bi₄GeTe₇ couldn't be calculated, so no DFT was run on the interface. The electrons did not reach self-consistency.", "run_times": ["structure search with the learned potential PET-MAD and D3 (153 atoms): 213 s on 16 vCPUs (Intel Xeon).", "r²SCAN+rVV10 potentials and edges of a bulk crystal in our DFT code (12 atoms): 7 s on 16 vCPUs (AMD EPYC).", "HSE06 band edges of a bulk crystal in our DFT code (12 atoms): 29 s on 16 vCPUs (AMD EPYC).", "a step, with no result: 416 s on 16 vCPUs (AMD EPYC)."]}